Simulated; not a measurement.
{"series": "Thermal ALD from [CuI]3 and Al(N(CH3)2)3 and then H2", "what_changes": "the film or its face", "about": "These values are gathered from the members' own records, and the series may have further members that aren't given here. A pair of members is compared in the methods that have both. The methods disagree on it if two put it in opposite orders, each by more than any stated margin, and it's otherwise too close to tell if one is within that margin. Signs are counted likewise. A percentage is null where the mean size is within the margin. Agreement between methods doesn't show that they're right.", "quantities": [{"quantity": "the lowest temperature at which the film grows, limited or not, in K", "methods_and_checks": ["Our own mean-field simulations of thermal ALD on one face of the film, every 25 °C from 50 to 650 °C, with rate constants from plane-wave DFT: rev-vdW-DF2's structures and vibrations, and each functional's single points. Doses are 10 Pa of the precursor for 2 s and 100 Pa of each co-reactant for 10 s. optB88-vdW is close kin to rev-vdW-DF2, and RPBE has no dispersion, which can give a molecule a false barrier to landing. The model has only the film's own surface and buries free carbon only where a quantity says so, so it can miss the decomposition that ends a real window. It assumes that by-products never return, so that an uphill cycle can run, that a dose of Si or B limits itself, and that just one layer of a compound film can react in a cycle, and mixes freely. It also assumes that H and a co-reactant's own species don't crowd the precursor's, though in DFT's layers they do. Many windows rest on that, so a note gives rev-vdW-DF2's value with shared crowding where it differs. Each cycle has its own list of steps, whose choice can change a carbon-bearing precursor's growth hundreds of times, and decide whether there is any. A full layer can jam, since a step's products need their whole size in it, which can give a false lack of growth. Growth can be very sensitive to those sizes: making one residue 7% smaller cut one cycle's a hundredfold, and giving fragments that differ only in H their own sizes, in place of one, moved some onsets by over 200 K, in several functionals alike. Growth counts as the film's where it's near its composition, the precursor doesn't go on depositing with its residues, and no one foreign solid stays favoured, with over one atom a nm² of its foreign elements on the face, through all the doses (in unlimited growth, the precursor's) of the last cycle, or of most of the last ones where they swing. One usually is after some dose, so a real film may be impure. Growth doesn't count as self-limited where a longer dose of the precursor, or of a co-reactant with Al or Zn, was found to raise the deposit steeply, to several layers. All four functionals put every checked deposition from a halide, a carbonyl or RuO4 too far uphill, by about half of its enthalpy's mean size, so a lack of growth, or etching, may be false even where they agree. This model missed our pass mark against published processes (70% of each outcome right, and temperatures within 50 K, better than guessing their median and 75% in order). So did an earlier version, whose cases guided its changes. It ran at its own doses, on flat faces, and is fitted to no case, but wasn't built blind to any. Growth counted, self-limited or not, at any temperature that the paper tried, unless one foreign solid stayed favoured. The figures are rev-vdW-DF2's. Its new cases are too few for a pass. Of 6 processes that grew the metal, it grew it in 3, but all of those are just old cases with one more dose. In 6 that grew an oxide or a nitride, it grew no metal, but nothing else either. For 7 precursors, its temperatures of decomposition were a mean 219 K from the published ones (42% of the absolute temperature; +162 K with its sign), or 120 K (23%; +40 K) if their carbon can become graphite, against 85 K for guessing their median. Many of the published ones are only upper bounds, and one is disputed. On the old cases, which are no test of the changes, it grew the metal in 19 of the 24 that did (RPBE in 4, and rev-vdW-DF2 in 2 if every adsorbate crowds every other), and wrongly in 3 of the 11 that didn't. It was off by 78 K (16%; +58 K) in 18 lowest reported temperatures of growth, against 47 K for guessing, and by 267 K (50%; +255 K) in 8 of decomposition, or 126 K (24%; +37 K) with graphite, against 86 K. Temperatures outside 50 to 650 °C count as those ends, and without graphite 9 of the 15 precursors didn't decompose below 650 °C. Most of the processes that grew the metal burn the ligands of Ru, Rh or Ir, and none confirms the model's growth from a chloride, or of a silicide or an aluminide. The model also missed our pass mark on published processes for Co, Cu, Ni, Pt, W and four nitrides, with no silicide or aluminide among them. They were listed beforehand, but the model was then changed after runs on closely related cycles, and a few weren't calculated. In rev-vdW-DF2 it grew the metal in 13 of 15 that did (7 if every adsorbate crowds every other, and 4 in RPBE), though two of those were only a Cu precursor's own decomposition. The count stayed at 13 until more of nitrogen's steps were added, which made it 14, but that came after these results had been seen, so the gain is no test. It grew the metal in just 2 of 12 more that had been set aside as poorer tests. It grew a conducting nitride in 2 of 10 that did, and only from 450 °C. Of 28 that gave an oxide, another nitride or nothing, it wrongly grew the conductor in 11 (4 with that crowding), and nothing in 14. With O₂ or O₃ as the only co-reactant, all 12 processes of Co, Cu, Ni and W really gave oxides, but it gave the metal in 7. It was off by a mean 122 K (23% of the absolute temperature; +89 K with its sign) in 11 lowest reported temperatures of growth, most of all on the nitrides, against 79 K for guessing their median. In 11 temperatures of decomposition, many only bounds and none on Cu or Ni, it was off by 264 K (51%; +264 K), or 135 K (26%; +84 K) with graphite, against 66 K. Those figures count as 650 °C the 2 that didn't grow below that, and the 7 that didn't decompose (1 with graphite)."], "members": [{"member": "η₂-CuAl(001)", "note": "None up to 923 K in rev-vdW-DF2 and optB88-vdW. With shared crowding, 673 K. The cycles already deposit from 423 K in optB88-vdW (solid C), and only the favouring of that solid keeps this from counting. How much of it would form wasn't calculated. For this halide the functionals may err downhill. rev-vdW-DF2's enthalpy of 1/4 [CuI]4(g) → Cu(s) + 1/2 I2(g) at 25 °C is 0.16 eV, 62% under ωB97M-V's 0.42 (which uses the metal's measured sublimation), and optB88-vdW's is near it. So their growth, above all by the precursor alone, may be false or begin too cold. Any metal from the precursor by itself grows at this compound face's rates, though it would soon cover the face, so such growth may be false. In rev-vdW-DF2 CuI's dose is over 10,000 times its vapour pressure at 50 to 175 °C, so it would probably just condense there. The model doesn't let it, so any growth there may be false. At 175 °C in optB88-vdW the cycles don't settle, but swing, and their mean is given. Such swings need the model's uniform layer, and may not be real. In rev-vdW-DF2 at 125 to 150 °C a dose converts or removes nearly all of the main solid in the one layer within reach, so with a deeper reach it might go on.", "r²SCAN+rVV10": 598.0, "RPBE": 373.0}, {"member": "θ-CuAl₂(001)", "note": "None up to 923 K in rev-vdW-DF2, r²SCAN+rVV10, optB88-vdW and RPBE. For this halide the functionals may err downhill. rev-vdW-DF2's enthalpy of 1/4 [CuI]4(g) → Cu(s) + 1/2 I2(g) at 25 °C is 0.16 eV, 62% under ωB97M-V's 0.42 (which uses the metal's measured sublimation), and optB88-vdW's is near it. So their growth, above all by the precursor alone, may be false or begin too cold. Any metal from the precursor by itself grows at this compound face's rates, though it would soon cover the face, so such growth may be false. In rev-vdW-DF2 CuI's dose is over 10,000 times its vapour pressure at 50 to 175 °C, so it would probably just condense there. The model doesn't let it, so any growth there may be false. Growth counts as self-limited at 300 to 325 °C in RPBE, though it's unlimited at a lower temperature. Only thresholds tell the two apart, so it may still rise in step with the dose. At 275 to 300 °C in RPBE the cycles don't settle, but swing, and their mean is given. Such swings need the model's uniform layer, and may not be real. In rev-vdW-DF2 at 150 to 175 °C a dose converts or removes nearly all of the main solid in the one layer within reach, so with a deeper reach it might go on. Near or below the simulated amounts of Cu*, I* and N*, DFT's layers rebuild the face or react, so their saturation is unsure, and a real face may go on reacting."}, {"member": "θ-CuAl₂(101)", "note": "With shared crowding, none. For this halide the functionals may err downhill. rev-vdW-DF2's enthalpy of 1/4 [CuI]4(g) → Cu(s) + 1/2 I2(g) at 25 °C is 0.16 eV, 62% under ωB97M-V's 0.42 (which uses the metal's measured sublimation), and optB88-vdW's is near it. So their growth, above all by the precursor alone, may be false or begin too cold. Any metal from the precursor by itself grows at this compound face's rates, though it would soon cover the face, so such growth may be false. In rev-vdW-DF2 CuI's dose is over 10,000 times its vapour pressure at 50 to 175 °C, so it would probably just condense there. The model doesn't let it, so any growth there may be false. Near or below the simulated amounts of Cu* and I*, DFT's layers rebuild the face or react, so their saturation is unsure, and a real face may go on reacting.", "rev-vdW-DF2": 773.0, "r²SCAN+rVV10": 848.0, "optB88-vdW": 798.0, "RPBE": 748.0}], "agreement": {"margin": 25.0, "all methods but RPBE": {"on_each_member's_sign": {"agree": 1, "disagree": 0}, "on_each_pair's_order": {"agree": 0, "disagree": 0}}, "all methods": {"on_each_member's_sign": {"agree": 2, "disagree": 0}, "on_each_pair's_order": {"agree": 1, "disagree": 0}}, "RPBE against r²SCAN+rVV10": {"on_each_member's_sign": {"agree": 2, "disagree": 0}, "on_each_pair's_order": {"agree": 1, "disagree": 0}, "mean_difference": -162.0, "mean_absolute_difference_as_percent_of_the_mean_size": 22.5, "mean_absolute_difference_in_changes_between_members_as_percent_of_their_mean_size": 50.0}}}, {"quantity": "the lowest temperature at which the precursor by itself goes on depositing its metal, or a carbide, nitride, oxide or phosphide of it, in K", "methods_and_checks": ["Our own mean-field simulations of thermal ALD on one face of the film, every 25 °C from 50 to 650 °C, with rate constants from plane-wave DFT: rev-vdW-DF2's structures and vibrations, and each functional's single points. Doses are 10 Pa of the precursor for 2 s and 100 Pa of each co-reactant for 10 s. optB88-vdW is close kin to rev-vdW-DF2, and RPBE has no dispersion, which can give a molecule a false barrier to landing. The model has only the film's own surface and buries free carbon only where a quantity says so, so it can miss the decomposition that ends a real window. It assumes that by-products never return, so that an uphill cycle can run, that a dose of Si or B limits itself, and that just one layer of a compound film can react in a cycle, and mixes freely. It also assumes that H and a co-reactant's own species don't crowd the precursor's, though in DFT's layers they do. Many windows rest on that, so a note gives rev-vdW-DF2's value with shared crowding where it differs. Each cycle has its own list of steps, whose choice can change a carbon-bearing precursor's growth hundreds of times, and decide whether there is any. A full layer can jam, since a step's products need their whole size in it, which can give a false lack of growth. Growth can be very sensitive to those sizes: making one residue 7% smaller cut one cycle's a hundredfold, and giving fragments that differ only in H their own sizes, in place of one, moved some onsets by over 200 K, in several functionals alike. Growth counts as the film's where it's near its composition, the precursor doesn't go on depositing with its residues, and no one foreign solid stays favoured, with over one atom a nm² of its foreign elements on the face, through all the doses (in unlimited growth, the precursor's) of the last cycle, or of most of the last ones where they swing. One usually is after some dose, so a real film may be impure. Growth doesn't count as self-limited where a longer dose of the precursor, or of a co-reactant with Al or Zn, was found to raise the deposit steeply, to several layers. All four functionals put every checked deposition from a halide, a carbonyl or RuO4 too far uphill, by about half of its enthalpy's mean size, so a lack of growth, or etching, may be false even where they agree. This model missed our pass mark against published processes (70% of each outcome right, and temperatures within 50 K, better than guessing their median and 75% in order). So did an earlier version, whose cases guided its changes. It ran at its own doses, on flat faces, and is fitted to no case, but wasn't built blind to any. Growth counted, self-limited or not, at any temperature that the paper tried, unless one foreign solid stayed favoured. The figures are rev-vdW-DF2's. Its new cases are too few for a pass. Of 6 processes that grew the metal, it grew it in 3, but all of those are just old cases with one more dose. In 6 that grew an oxide or a nitride, it grew no metal, but nothing else either. For 7 precursors, its temperatures of decomposition were a mean 219 K from the published ones (42% of the absolute temperature; +162 K with its sign), or 120 K (23%; +40 K) if their carbon can become graphite, against 85 K for guessing their median. Many of the published ones are only upper bounds, and one is disputed. On the old cases, which are no test of the changes, it grew the metal in 19 of the 24 that did (RPBE in 4, and rev-vdW-DF2 in 2 if every adsorbate crowds every other), and wrongly in 3 of the 11 that didn't. It was off by 78 K (16%; +58 K) in 18 lowest reported temperatures of growth, against 47 K for guessing, and by 267 K (50%; +255 K) in 8 of decomposition, or 126 K (24%; +37 K) with graphite, against 86 K. Temperatures outside 50 to 650 °C count as those ends, and without graphite 9 of the 15 precursors didn't decompose below 650 °C. Most of the processes that grew the metal burn the ligands of Ru, Rh or Ir, and none confirms the model's growth from a chloride, or of a silicide or an aluminide. The model also missed our pass mark on published processes for Co, Cu, Ni, Pt, W and four nitrides, with no silicide or aluminide among them. They were listed beforehand, but the model was then changed after runs on closely related cycles, and a few weren't calculated. In rev-vdW-DF2 it grew the metal in 13 of 15 that did (7 if every adsorbate crowds every other, and 4 in RPBE), though two of those were only a Cu precursor's own decomposition. The count stayed at 13 until more of nitrogen's steps were added, which made it 14, but that came after these results had been seen, so the gain is no test. It grew the metal in just 2 of 12 more that had been set aside as poorer tests. It grew a conducting nitride in 2 of 10 that did, and only from 450 °C. Of 28 that gave an oxide, another nitride or nothing, it wrongly grew the conductor in 11 (4 with that crowding), and nothing in 14. With O₂ or O₃ as the only co-reactant, all 12 processes of Co, Cu, Ni and W really gave oxides, but it gave the metal in 7. It was off by a mean 122 K (23% of the absolute temperature; +89 K with its sign) in 11 lowest reported temperatures of growth, most of all on the nitrides, against 79 K for guessing their median. In 11 temperatures of decomposition, many only bounds and none on Cu or Ni, it was off by 264 K (51%; +264 K), or 135 K (26%; +84 K) with graphite, against 66 K. Those figures count as 650 °C the 2 that didn't grow below that, and the 7 that didn't decompose (1 with graphite)."], "members": [{"member": "η₂-CuAl(001)", "note": "For this halide the functionals may err downhill. rev-vdW-DF2's enthalpy of 1/4 [CuI]4(g) → Cu(s) + 1/2 I2(g) at 25 °C is 0.16 eV, 62% under ωB97M-V's 0.42 (which uses the metal's measured sublimation), and optB88-vdW's is near it. So their growth, above all by the precursor alone, may be false or begin too cold. Any metal from the precursor by itself grows at this compound face's rates, though it would soon cover the face, so such growth may be false. In rev-vdW-DF2 CuI's dose is over 10,000 times its vapour pressure at 50 to 175 °C, so it would probably just condense there. The model doesn't let it, so any growth there may be false.", "rev-vdW-DF2": 348.0, "r²SCAN+rVV10": 398.0, "optB88-vdW": 373.0, "RPBE": 498.0}, {"member": "θ-CuAl₂(001)", "note": "For this halide the functionals may err downhill. rev-vdW-DF2's enthalpy of 1/4 [CuI]4(g) → Cu(s) + 1/2 I2(g) at 25 °C is 0.16 eV, 62% under ωB97M-V's 0.42 (which uses the metal's measured sublimation), and optB88-vdW's is near it. So their growth, above all by the precursor alone, may be false or begin too cold. Any metal from the precursor by itself grows at this compound face's rates, though it would soon cover the face, so such growth may be false. In rev-vdW-DF2 CuI's dose is over 10,000 times its vapour pressure at 50 to 175 °C, so it would probably just condense there. The model doesn't let it, so any growth there may be false. Near or below the simulated amounts of Cu* and I*, DFT's layers rebuild the face or react, so their saturation is unsure, and a real face may go on reacting.", "rev-vdW-DF2": 398.0, "r²SCAN+rVV10": 498.0, "optB88-vdW": 398.0, "RPBE": 498.0}, {"member": "θ-CuAl₂(101)", "note": "Perhaps lower in rev-vdW-DF2 and r²SCAN+rVV10. For this halide the functionals may err downhill. rev-vdW-DF2's enthalpy of 1/4 [CuI]4(g) → Cu(s) + 1/2 I2(g) at 25 °C is 0.16 eV, 62% under ωB97M-V's 0.42 (which uses the metal's measured sublimation), and optB88-vdW's is near it. So their growth, above all by the precursor alone, may be false or begin too cold. Any metal from the precursor by itself grows at this compound face's rates, though it would soon cover the face, so such growth may be false. In rev-vdW-DF2 CuI's dose is over 10,000 times its vapour pressure at 50 to 175 °C, so it would probably just condense there. The model doesn't let it, so any growth there may be false. Near or below the simulated amounts of Cu* and I*, DFT's layers rebuild the face or react, so their saturation is unsure, and a real face may go on reacting.", "rev-vdW-DF2": 323.0, "r²SCAN+rVV10": 323.0, "optB88-vdW": 348.0, "RPBE": 498.0}], "agreement": {"margin": 25.0, "all methods but RPBE": {"on_each_member's_sign": {"agree": 3, "disagree": 0}, "on_each_pair's_order": {"agree": 1, "disagree": 0, "too_close_to_tell": 2}}, "all methods": {"on_each_member's_sign": {"agree": 3, "disagree": 0}, "on_each_pair's_order": {"agree": 0, "disagree": 0, "too_close_to_tell": 3}}, "r²SCAN+rVV10 against rev-vdW-DF2": {"on_each_member's_sign": {"agree": 3, "disagree": 0}, "on_each_pair's_order": {"agree": 2, "disagree": 0, "too_close_to_tell": 1}, "mean_difference": 50.0, "mean_absolute_difference_as_percent_of_the_mean_size": 14.0, "mean_absolute_difference_in_changes_between_members_as_percent_of_their_mean_size": 133.3}, "optB88-vdW against rev-vdW-DF2": {"on_each_member's_sign": {"agree": 3, "disagree": 0}, "on_each_pair's_order": {"agree": 1, "disagree": 0, "too_close_to_tell": 2}, "mean_difference": 16.7, "mean_absolute_difference_as_percent_of_the_mean_size": 4.7, "mean_absolute_difference_in_changes_between_members_as_percent_of_their_mean_size": 33.3}, "RPBE against rev-vdW-DF2": {"on_each_member's_sign": {"agree": 3, "disagree": 0}, "on_each_pair's_order": {"agree": 0, "disagree": 0, "too_close_to_tell": 3}, "mean_difference": 142.0, "mean_absolute_difference_as_percent_of_the_mean_size": 39.8, "mean_absolute_difference_in_changes_between_members_as_percent_of_their_mean_size": 100.0}}}, {"quantity": "the width of the film's window of self-limited growth up to 400 °C, in K (25 for each temperature in it)", "methods_and_checks": ["Our own mean-field simulations of thermal ALD on one face of the film, every 25 °C from 50 to 650 °C, with rate constants from plane-wave DFT: rev-vdW-DF2's structures and vibrations, and each functional's single points. Doses are 10 Pa of the precursor for 2 s and 100 Pa of each co-reactant for 10 s. optB88-vdW is close kin to rev-vdW-DF2, and RPBE has no dispersion, which can give a molecule a false barrier to landing. The model has only the film's own surface and buries free carbon only where a quantity says so, so it can miss the decomposition that ends a real window. It assumes that by-products never return, so that an uphill cycle can run, that a dose of Si or B limits itself, and that just one layer of a compound film can react in a cycle, and mixes freely. It also assumes that H and a co-reactant's own species don't crowd the precursor's, though in DFT's layers they do. Many windows rest on that, so a note gives rev-vdW-DF2's value with shared crowding where it differs. Each cycle has its own list of steps, whose choice can change a carbon-bearing precursor's growth hundreds of times, and decide whether there is any. A full layer can jam, since a step's products need their whole size in it, which can give a false lack of growth. Growth can be very sensitive to those sizes: making one residue 7% smaller cut one cycle's a hundredfold, and giving fragments that differ only in H their own sizes, in place of one, moved some onsets by over 200 K, in several functionals alike. Growth counts as the film's where it's near its composition, the precursor doesn't go on depositing with its residues, and no one foreign solid stays favoured, with over one atom a nm² of its foreign elements on the face, through all the doses (in unlimited growth, the precursor's) of the last cycle, or of most of the last ones where they swing. One usually is after some dose, so a real film may be impure. Growth doesn't count as self-limited where a longer dose of the precursor, or of a co-reactant with Al or Zn, was found to raise the deposit steeply, to several layers. All four functionals put every checked deposition from a halide, a carbonyl or RuO4 too far uphill, by about half of its enthalpy's mean size, so a lack of growth, or etching, may be false even where they agree. This model missed our pass mark against published processes (70% of each outcome right, and temperatures within 50 K, better than guessing their median and 75% in order). So did an earlier version, whose cases guided its changes. It ran at its own doses, on flat faces, and is fitted to no case, but wasn't built blind to any. Growth counted, self-limited or not, at any temperature that the paper tried, unless one foreign solid stayed favoured. The figures are rev-vdW-DF2's. Its new cases are too few for a pass. Of 6 processes that grew the metal, it grew it in 3, but all of those are just old cases with one more dose. In 6 that grew an oxide or a nitride, it grew no metal, but nothing else either. For 7 precursors, its temperatures of decomposition were a mean 219 K from the published ones (42% of the absolute temperature; +162 K with its sign), or 120 K (23%; +40 K) if their carbon can become graphite, against 85 K for guessing their median. Many of the published ones are only upper bounds, and one is disputed. On the old cases, which are no test of the changes, it grew the metal in 19 of the 24 that did (RPBE in 4, and rev-vdW-DF2 in 2 if every adsorbate crowds every other), and wrongly in 3 of the 11 that didn't. It was off by 78 K (16%; +58 K) in 18 lowest reported temperatures of growth, against 47 K for guessing, and by 267 K (50%; +255 K) in 8 of decomposition, or 126 K (24%; +37 K) with graphite, against 86 K. Temperatures outside 50 to 650 °C count as those ends, and without graphite 9 of the 15 precursors didn't decompose below 650 °C. Most of the processes that grew the metal burn the ligands of Ru, Rh or Ir, and none confirms the model's growth from a chloride, or of a silicide or an aluminide. The model also missed our pass mark on published processes for Co, Cu, Ni, Pt, W and four nitrides, with no silicide or aluminide among them. They were listed beforehand, but the model was then changed after runs on closely related cycles, and a few weren't calculated. In rev-vdW-DF2 it grew the metal in 13 of 15 that did (7 if every adsorbate crowds every other, and 4 in RPBE), though two of those were only a Cu precursor's own decomposition. The count stayed at 13 until more of nitrogen's steps were added, which made it 14, but that came after these results had been seen, so the gain is no test. It grew the metal in just 2 of 12 more that had been set aside as poorer tests. It grew a conducting nitride in 2 of 10 that did, and only from 450 °C. Of 28 that gave an oxide, another nitride or nothing, it wrongly grew the conductor in 11 (4 with that crowding), and nothing in 14. With O₂ or O₃ as the only co-reactant, all 12 processes of Co, Cu, Ni and W really gave oxides, but it gave the metal in 7. It was off by a mean 122 K (23% of the absolute temperature; +89 K with its sign) in 11 lowest reported temperatures of growth, most of all on the nitrides, against 79 K for guessing their median. In 11 temperatures of decomposition, many only bounds and none on Cu or Ni, it was off by 264 K (51%; +264 K), or 135 K (26%; +84 K) with graphite, against 66 K. Those figures count as 650 °C the 2 that didn't grow below that, and the 7 that didn't decompose (1 with graphite)."], "members": [{"member": "η₂-CuAl(001)", "note": "For this halide the functionals may err downhill. rev-vdW-DF2's enthalpy of 1/4 [CuI]4(g) → Cu(s) + 1/2 I2(g) at 25 °C is 0.16 eV, 62% under ωB97M-V's 0.42 (which uses the metal's measured sublimation), and optB88-vdW's is near it. So their growth, above all by the precursor alone, may be false or begin too cold. Any metal from the precursor by itself grows at this compound face's rates, though it would soon cover the face, so such growth may be false. In rev-vdW-DF2 CuI's dose is over 10,000 times its vapour pressure at 50 to 175 °C, so it would probably just condense there. The model doesn't let it, so any growth there may be false. At 175 °C in optB88-vdW the cycles don't settle, but swing, and their mean is given. Such swings need the model's uniform layer, and may not be real. In rev-vdW-DF2 at 125 to 150 °C a dose converts or removes nearly all of the main solid in the one layer within reach, so with a deeper reach it might go on.", "rev-vdW-DF2": 0.0, "r²SCAN+rVV10": 0.0, "optB88-vdW": 0.0, "RPBE": 0.0}, {"member": "θ-CuAl₂(001)", "note": "For this halide the functionals may err downhill. rev-vdW-DF2's enthalpy of 1/4 [CuI]4(g) → Cu(s) + 1/2 I2(g) at 25 °C is 0.16 eV, 62% under ωB97M-V's 0.42 (which uses the metal's measured sublimation), and optB88-vdW's is near it. So their growth, above all by the precursor alone, may be false or begin too cold. Any metal from the precursor by itself grows at this compound face's rates, though it would soon cover the face, so such growth may be false. In rev-vdW-DF2 CuI's dose is over 10,000 times its vapour pressure at 50 to 175 °C, so it would probably just condense there. The model doesn't let it, so any growth there may be false. Growth counts as self-limited at 300 to 325 °C in RPBE, though it's unlimited at a lower temperature. Only thresholds tell the two apart, so it may still rise in step with the dose. At 275 to 300 °C in RPBE the cycles don't settle, but swing, and their mean is given. Such swings need the model's uniform layer, and may not be real. In rev-vdW-DF2 at 150 to 175 °C a dose converts or removes nearly all of the main solid in the one layer within reach, so with a deeper reach it might go on. Near or below the simulated amounts of Cu*, I* and N*, DFT's layers rebuild the face or react, so their saturation is unsure, and a real face may go on reacting.", "rev-vdW-DF2": 0.0, "r²SCAN+rVV10": 0.0, "optB88-vdW": 0.0, "RPBE": 0.0}, {"member": "θ-CuAl₂(101)", "note": "For this halide the functionals may err downhill. rev-vdW-DF2's enthalpy of 1/4 [CuI]4(g) → Cu(s) + 1/2 I2(g) at 25 °C is 0.16 eV, 62% under ωB97M-V's 0.42 (which uses the metal's measured sublimation), and optB88-vdW's is near it. So their growth, above all by the precursor alone, may be false or begin too cold. Any metal from the precursor by itself grows at this compound face's rates, though it would soon cover the face, so such growth may be false. In rev-vdW-DF2 CuI's dose is over 10,000 times its vapour pressure at 50 to 175 °C, so it would probably just condense there. The model doesn't let it, so any growth there may be false. Near or below the simulated amounts of Cu* and I*, DFT's layers rebuild the face or react, so their saturation is unsure, and a real face may go on reacting.", "rev-vdW-DF2": 0.0, "r²SCAN+rVV10": 0.0, "optB88-vdW": 0.0, "RPBE": 0.0}], "agreement": {"margin": 25.0, "all methods but RPBE": {"on_each_member's_sign": {"agree": 0, "disagree": 0, "too_close_to_tell": 3}, "on_each_pair's_order": {"agree": 0, "disagree": 0, "too_close_to_tell": 3}}, "all methods": {"on_each_member's_sign": {"agree": 0, "disagree": 0, "too_close_to_tell": 3}, "on_each_pair's_order": {"agree": 0, "disagree": 0, "too_close_to_tell": 3}}, "r²SCAN+rVV10 against rev-vdW-DF2": {"on_each_member's_sign": {"agree": 0, "disagree": 0, "too_close_to_tell": 3}, "on_each_pair's_order": {"agree": 0, "disagree": 0, "too_close_to_tell": 3}, "mean_difference": 0.0, "mean_absolute_difference_as_percent_of_the_mean_size": null, "mean_absolute_difference_in_changes_between_members_as_percent_of_their_mean_size": null}, "optB88-vdW against rev-vdW-DF2": {"on_each_member's_sign": {"agree": 0, "disagree": 0, "too_close_to_tell": 3}, "on_each_pair's_order": {"agree": 0, "disagree": 0, "too_close_to_tell": 3}, "mean_difference": 0.0, "mean_absolute_difference_as_percent_of_the_mean_size": null, "mean_absolute_difference_in_changes_between_members_as_percent_of_their_mean_size": null}, "RPBE against rev-vdW-DF2": {"on_each_member's_sign": {"agree": 0, "disagree": 0, "too_close_to_tell": 3}, "on_each_pair's_order": {"agree": 0, "disagree": 0, "too_close_to_tell": 3}, "mean_difference": 0.0, "mean_absolute_difference_as_percent_of_the_mean_size": null, "mean_absolute_difference_in_changes_between_members_as_percent_of_their_mean_size": null}}}]}